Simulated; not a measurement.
{"formula": "SrGe2As2", "space_group": "P4_2mc", "property": "effective masses", "method": {"name": "r²SCAN+rVV10 without spin–orbit coupling or phonons, as the bare bands' conductivity masses, averaged over each edge's carriers at 300 K", "program": "The DFT code and BoltzTraP2 26.3.1"}, "notes": ["A carrier's mass is the harmonic mean over directions.", "The distance to the next band is the least at one k-point, among the states within 0.1 eV of the edge.", "Coordinates of k are in the reciprocal axes of the conventional cell."], "caution": "Some of these results are doubtful; see the notes after them.", "structure": {"cell": {"a": 7.699, "c": 8.442}, "sites": [["Sr", "2a", 0, 0, 0], ["Sr", "2c", 0, 0.5, 0.0228], ["Ge", "4e", 0.1624, 0.5, 0.6095], ["Ge", "4e", 0.3331, 0.5, 0.365], ["As", "8f", 0.2264, 0.239, 0.7567]], "relaxed_in": "r²SCAN+rVV10", "starting_structure": "a guess, made by putting other elements into another crystal's structure, and relaxing or resizing it with learned potentials"}, "values": {"electron_mass_mₑ": 0.37, "electron_masses_by_direction_mₑ": {"in the ab plane": 0.28, "along c": 1.0}, "electron_density_of_states_mass_mₑ": 1.4, "effective_density_of_conduction_states_at_300_K_per_cm3": 4e+19, "conduction_bottom_at": "near k = (0.33, 0, 0)", "distance_to_the_next_conduction_band_eV": 0.09, "hole_mass_mₑ": 0.28, "hole_masses_by_direction_mₑ": {"in the ab plane": 0.28, "along c": 0.29}, "hole_density_of_states_mass_mₑ": 0.27, "effective_density_of_valence_states_at_300_K_per_cm3": 3.5e+18, "valence_top_at": "Γ", "distance_to_the_next_valence_band_eV": 1.09}, "ground_state": {"method": "r²SCAN+rVV10", "program": "dft", "energy_above_hull_meV_per_atom": 28, "magnetic_order": "none"}, "notes_on_the_results": {"notes": ["The gap of these bands, 0.22 eV, is well under HSE06's with spin–orbit coupling, 0.51, so a light band's mass is probably too light.", "The remaining notes are on the crystal's structure and ground state.", "In r²SCAN+rVV10, a gap as narrow as this crystal's is often half the real one, or less."], "on_the_method": {"known_error": "These bands' gap is far from HSE06's, which our tests don't cover, and a light band's mass can then be off by a factor of two or more."}}, "run_times": {"this_property": ["r²SCAN+rVV10 single point with band energies, 6 runs (20 atoms, 48 k-points): from 18 s (bands at 20 k-points) to 2.2 min (bands at 320 k-points) on 16 vCPUs (AMD EPYC), summing to 8.2 min.", "r²SCAN+rVV10 single point with band energies (20 atoms, 48 k-points, bands at 1 k-point): 28 s on 4 vCPUs (Intel Xeon).", "BoltzTraP2, band interpolation and Boltzmann transport (20 atoms, 3 bands, 594 irreducible k-points): 7 s on 4 vCPUs (AMD EPYC).", "Together these used 2.2 vCPU-hours."]}}